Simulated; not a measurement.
{"material": "Fm-3m Na₂O(110) on I-4 Cu₂ZnSnSe₄(100)", "family": "junctions of semiconductors and insulators", "design": {"substrate": "Cu2ZnSnSe4", "film": "Na2O", "fit": 1}, "method": "One abrupt interface between two stoichiometric slabs in vacuum, at 0 K, with the film strained to the substrate. Indices are on the axes of each space group's standard setting. Each crystal was relaxed beforehand in r²SCAN+rVV10 in VASP. The learned potential PET-MAD ranked its faces and endings, and with D3 chose the arrangement, and but for magnetic metals and some other magnets set the film's thinning and inner displacements and each slab's far face, which DFT holds as they are. r²SCAN+rVV10 in our DFT code (PAW, 480 eV, dipole correction) relaxed up to 6 Å on each side of the interface, and the same atoms of each slab alone, for up to three pairs of endings. The values are those of the pair with the highest work of separation less the cost of its two cuts, which is the potential's less what the bare slabs gain in DFT. Band edges are those of the unstrained bulk crystals in HSE06, plus any spin–orbit shift from r²SCAN in VASP, lined up by the atoms' potentials in each slab's middle, and followed to the interface along any field there.", "check_against_measurements": {"summary": "The valence offsets were compared with published measurements on 103 pairs, whatever face was measured, and the conduction offsets on 40, many of them derived from measured gaps. They were 0.91 and 0.93 eV off (root mean square). Half of the valence offsets were within 0.38 eV, but 19 missed by over 1 eV, and the worst by 3.9 eV. Sorted afterwards, those with a face that is said to be made neutral by a partly filled plane, or with a warning of a field, did no better than predicting no change, and those with a gap of over 6 eV were about 1.2 eV off. The work and the dipole are unchecked. About a fifth of the library was added after this comparison: most of its magnets, ordered alloys and semimetals, every crystal of over 24 atoms, and those with Pr, Nd or a noble gas.", "properties": {"valence offset": {"bar": "missed, with a mean error in a change of 0.92 eV, against a bar of 0.35 and 1.76 for predicting no change", "least_change_taken_as_resolved": "0.95 eV"}, "conduction offset": {"bar": "missed, with a mean error in a change of 0.70 eV, against a bar of 0.35 and 1.42 for predicting no change", "least_change_taken_as_resolved": "0.95 eV"}}}, "warnings": ["Nothing tests how far the two crystals would react in time, or whether this interface could be grown. Other faces, endings or oxygen contents can give very different values."], "caution": "Some of these results are doubtful; see the notes after them.", "substrate": {"formula": "Cu2ZnSnSe4", "space_group": "I-4", "lattice_lengths_A": [5.678, 5.678, 11.33], "face": "(100)", "cells_in_the_ending": 1, "outer_planes_before_relaxing": "Se₂, Cu₂ZnSn at 1.5 Å, Se₄ at 2.9 Å (the cut goes through a plane of Se₄, and leaves it partly filled, with Se₂)", "on_the_relaxed_bare_face": "each element's outermost atom lies at a depth of 0.0 Å for Se, 1.4 Å for Sn, 1.5 Å for Zn and 1.6 Å for Cu", "hse06_gap_eV": 0.76, "r2scan_rvv10_gap_without_spin_orbit_coupling_eV": 0.08, "spin_orbit_coupling_included": true, "bare_ionisation_energy_eV": 5.28, "bare_electron_affinity_eV": 4.52}, "film": {"formula": "Na2O", "space_group": "Fm-3m", "lattice_lengths_A": [5.461, 5.461, 5.461], "face": "(110)", "cells_in_the_ending": 1, "outer_planes_before_relaxing": "Na₂O, Na₂O at 1.9 Å", "on_the_relaxed_bare_face": "each element's outermost atom lies at a depth of 0.0 Å for Na and 0.2 Å for O", "note": "The lattice lengths are the unstrained crystal's, and the bare levels the strained film's.", "hse06_gap_eV": 3.59, "r2scan_rvv10_gap_without_spin_orbit_coupling_eV": 2.64, "spin_orbit_coupling_included": false, "bare_ionisation_energy_eV": 4.76, "bare_electron_affinity_eV": 1.17}, "fit": "3 cells of Na₂O(110) on 1 of Cu₂ZnSnSe₄(100), with [001] along [010], in 64.3 Å² and 154 atoms; the film is strained by +4.0% and −2.2% in the plane and +0.3% along its normal", "values": {"valence_offset_eV": -1.11, "conduction_offset_eV": 1.72, "work_of_separation_J_per_m2": 0.72, "shortest_distance_across_A": 1.86, "interface_dipole_eV": -1.63, "alignment": "straddling (type I), with the lower conduction edge in Cu₂ZnSnSe₄ and the higher valence edge in Cu₂ZnSnSe₄"}, "standard_errors": {}, "definitions": {"valence_offset_eV": "The film's valence edge less the substrate's.", "conduction_offset_eV": "The film's conduction edge less the substrate's.", "work_of_separation_J_per_m2": "The energy to part the interface into two relaxed slabs, with the film still strained.", "shortest_distance_across_A": "The shortest distance between an atom of the substrate and one of the film.", "interface_dipole_eV": "How far joining raises the film's levels against the substrate's, from where a common vacuum level puts them."}, "search": ["the learned potential PET-MAD, with D3's dispersion, relaxed 32 placings of 2 pairs of endings, and has a work of separation of 0.85 J/m² for this one", "Cu₂ZnSnSe₄ ends, before relaxing and in one cell of its face, in Se₂, Cu₂ZnSn at 1.5 Å, Se₄ at 2.9 Å (the cut goes through a plane of Se₄, and leaves it partly filled, with Se₂)", "Na₂O ends, before relaxing and in one cell of its face, in Na₂O, Na₂O at 1.9 Å"], "other_endings": ["in the same DFT with Cu₂ZnSnSe₄ ending in another arrangement of the same planes, which ranks 0.14 J/m² behind: valence offset −0.67 eV, conduction offset +2.16 eV, dipole −1.91 eV and work of separation 0.55 J/m², with a bare ionisation energy of 6.00 eV for Cu₂ZnSnSe₄ and O–Se nearest across (its joined cell's furthest atom, of Se, moved 1.14 Å)"], "bonding": "shortest distance across 1.86 Å (O–Se, the film's atom first); contacts within 1.17 times their covalent radii and 0.7 Å of both atoms' shortest: O–Se 1.6 per nm² at 1.86 Å, Na–Se 6.2 per nm² at 2.76–3.17 Å, Na–Zn 1.6 per nm² at 3.28 Å, Na–Sn 3.1 per nm² at 3.36–3.45 Å, Na–Cu 3.1 per nm² at 3.40–3.45 Å", "structure": {"cell_A": [[5.678, 0.0, 0.0], [0.0, 11.33, 0.0], [0.0, 0.0, 56.0]], "symbols": "Se Se Cu Cu Zn Sn Se Se Se Se Cu Cu Zn Sn Se Se Se Se Cu Cu Zn Sn Se Se Se Se Cu Cu Zn Sn Se Se Se Se Cu Cu Zn Sn Se Se Se Se Cu Cu Zn Sn Se Se Se Se Cu Cu Zn Sn Se Se Se Se Cu Cu Zn Sn Se Se Na Na O Na Na O Na Na O Na Na O Na Na O Na Na O Na Na O Na Na O Na Na O Na Na O Na Na O Na Na O Na Na O Na Na O Na Na O Na Na O Na Na O Na Na O Na Na O Na Na O Na Na O Na Na O Na Na O Na Na O Na Na O Na Na O Na Na O Na Na O Na Na O Na Na O", "substrate_atoms": 64, "positions_from_the_learned_potential_A": [[4.84, 0.91, 7.17], [0.96, 10.59, 7.05], [2.75, 5.53, 9.42], [0.47, 9.15, 8.78], [2.81, 0.1, 8.56], [0.59, 3.03, 8.26], [1.23, 7.16, 9.84], [4.25, 9.96, 9.93], [4.37, 4.07, 9.95], [1.51, 1.42, 10.13], [5.67, 11.32, 11.34], [2.87, 2.86, 11.42], [5.6, 5.61, 11.37], [2.83, 8.49, 11.43], [4.21, 1.36, 12.72], [1.52, 4.31, 12.77], [1.32, 9.97, 12.87], [4.31, 7.02, 12.92], [2.84, 5.67, 14.24], [0.0, 8.5, 14.24], [2.84, 11.33, 14.24], [0.0, 2.83, 14.24], [1.37, 7.02, 15.56], [4.36, 9.97, 15.61], [4.16, 4.31, 15.71], [1.47, 1.36, 15.76], [0.0, 0.0, 17.08], [2.84, 2.83, 17.08], [0.0, 5.67, 17.08], [2.84, 8.5, 17.08], [4.21, 1.36, 18.4], [1.52, 4.31, 18.44], [1.32, 9.97, 18.55], [4.31, 7.02, 18.6], [2.84, 5.67, 19.92], [0.0, 8.5, 19.92], [2.84, 0.0, 19.92], [0.0, 2.83, 19.92], [1.37, 7.02, 21.24], [4.36, 9.97, 21.28], [4.16, 4.31, 21.39], [1.47, 1.36, 21.44], [0.0, 0.0, 22.76], [2.84, 2.83, 22.76], [0.0, 5.67, 22.76], [2.84, 8.5, 22.76], [4.21, 1.36, 24.08], [1.52, 4.31, 24.12], [1.32, 9.98, 24.23], [4.32, 7.02, 24.26], [2.92, 5.59, 25.58], [0.03, 8.47, 25.62], [2.89, 11.32, 25.57], [5.67, 2.82, 25.63], [1.42, 6.96, 26.85], [4.25, 9.89, 26.9], [4.18, 4.33, 27.17], [1.56, 1.37, 27.14], [0.52, 10.72, 27.84], [2.33, 3.37, 28.27], [5.53, 6.03, 28.4], [2.29, 8.86, 28.4], [0.71, 4.01, 29.82], [4.24, 7.63, 29.69], [5.42, 4.0, 48.95], [2.82, 4.01, 48.95], [4.12, 5.9, 48.77], [2.69, 5.89, 46.97], [5.53, 5.89, 46.97], [1.28, 4.01, 47.06], [5.54, 4.01, 45.05], [2.7, 4.0, 45.05], [4.12, 5.89, 45.03], [2.7, 5.89, 43.12], [5.54, 5.89, 43.12], [1.28, 4.0, 43.12], [5.54, 4.0, 41.19], [2.7, 4.0, 41.19], [4.12, 5.89, 41.19], [2.7, 5.89, 39.25], [5.54, 5.89, 39.25], [1.28, 4.0, 39.25], [5.54, 4.0, 37.31], [2.7, 4.0, 37.31], [4.12, 5.89, 37.31], [2.71, 5.87, 35.39], [5.55, 5.9, 35.35], [1.29, 3.98, 35.31], [5.53, 3.97, 33.39], [2.77, 4.02, 33.4], [4.16, 5.86, 33.43], [2.65, 6.08, 31.34], [5.6, 6.16, 31.65], [1.34, 4.12, 31.57], [5.42, 7.78, 48.95], [2.82, 7.78, 48.95], [4.12, 9.67, 48.77], [2.69, 9.67, 46.97], [5.53, 9.67, 46.97], [1.28, 7.78, 47.06], [5.54, 7.78, 45.05], [2.7, 7.78, 45.05], [4.12, 9.67, 45.03], [2.7, 9.67, 43.12], [5.54, 9.67, 43.12], [1.28, 7.78, 43.12], [5.54, 7.78, 41.19], [2.7, 7.78, 41.19], [4.12, 9.67, 41.19], [2.7, 9.67, 39.25], [5.54, 9.67, 39.25], [1.28, 7.78, 39.25], [5.54, 7.78, 37.31], [2.7, 7.78, 37.31], [4.12, 9.67, 37.31], [2.68, 9.68, 35.4], [5.53, 9.69, 35.45], [1.29, 7.78, 35.46], [5.58, 7.96, 33.52], [2.77, 7.75, 33.56], [4.1, 9.7, 33.55], [2.76, 9.63, 31.63], [0.21, 9.62, 31.08], [1.36, 7.84, 31.82], [5.42, 0.23, 48.95], [2.82, 0.23, 48.95], [4.12, 2.12, 48.77], [2.69, 2.12, 46.97], [5.53, 2.12, 46.97], [1.28, 0.23, 47.06], [5.54, 0.23, 45.05], [2.7, 0.23, 45.05], [4.12, 2.12, 45.03], [2.7, 2.12, 43.12], [5.54, 2.12, 43.12], [1.28, 0.23, 43.12], [5.54, 0.23, 41.19], [2.7, 0.23, 41.19], [4.12, 2.12, 41.19], [2.7, 2.12, 39.25], [5.54, 2.12, 39.25], [1.28, 0.23, 39.25], [5.54, 0.23, 37.31], [2.7, 0.23, 37.31], [4.12, 2.12, 37.31], [2.69, 2.12, 35.37], [5.54, 2.1, 35.34], [1.28, 0.25, 35.42], [5.59, 0.1, 33.44], [2.73, 0.25, 33.47], [4.13, 2.12, 33.24], [2.58, 2.02, 31.3], [5.51, 1.79, 31.38], [1.34, 0.2, 31.66]], "relaxed_positions_A": [[4.84, 0.91, 7.17], [0.96, 10.59, 7.05], [2.75, 5.53, 9.42], [0.47, 9.15, 8.78], [2.81, 0.1, 8.56], [0.59, 3.03, 8.26], [1.23, 7.16, 9.84], [4.25, 9.96, 9.93], [4.37, 4.07, 9.95], [1.51, 1.42, 10.13], [5.67, 11.32, 11.34], [2.87, 2.86, 11.42], [5.6, 5.61, 11.37], [2.83, 8.49, 11.43], [4.21, 1.36, 12.72], [1.52, 4.31, 12.77], [1.32, 9.97, 12.87], [4.31, 7.02, 12.92], [2.84, 5.67, 14.24], [0.0, 8.5, 14.24], [2.84, 11.33, 14.24], [0.0, 2.83, 14.24], [1.37, 7.02, 15.56], [4.36, 9.97, 15.61], [4.16, 4.31, 15.71], [1.47, 1.36, 15.76], [0.0, 0.0, 17.08], [2.84, 2.83, 17.08], [0.0, 5.67, 17.08], [2.84, 8.5, 17.08], [4.21, 1.36, 18.4], [1.52, 4.31, 18.44], [1.32, 9.97, 18.55], [4.31, 7.02, 18.6], [2.84, 5.67, 19.92], [0.0, 8.5, 19.92], [2.84, 0.0, 19.92], [0.0, 2.83, 19.92], [1.37, 7.02, 21.24], [4.36, 9.97, 21.28], [4.16, 4.31, 21.39], [1.47, 1.36, 21.44], [0.0, 0.0, 22.76], [2.84, 2.83, 22.76], [0.0, 5.67, 22.76], [2.84, 8.5, 22.76], [4.21, 1.36, 24.08], [1.52, 4.31, 24.12], [1.32, 9.97, 24.22], [4.33, 7.02, 24.26], [2.92, 5.6, 25.58], [0.01, 8.49, 25.63], [2.89, 11.32, 25.56], [5.66, 2.82, 25.61], [1.42, 6.97, 26.83], [4.24, 9.9, 26.91], [4.17, 4.32, 27.18], [1.55, 1.38, 27.14], [0.53, 10.72, 27.83], [2.31, 3.41, 28.24], [5.51, 6.06, 28.38], [2.28, 8.86, 28.42], [0.68, 3.99, 29.81], [4.24, 7.62, 29.68], [5.42, 4.0, 48.99], [2.82, 4.01, 48.98], [4.12, 5.9, 48.8], [2.69, 5.89, 47.0], [5.53, 5.89, 47.0], [1.28, 4.0, 47.09], [5.54, 4.0, 45.08], [2.7, 4.0, 45.08], [4.12, 5.89, 45.06], [2.7, 5.89, 43.16], [5.54, 5.89, 43.16], [1.28, 4.0, 43.16], [5.54, 4.0, 41.22], [2.7, 4.0, 41.22], [4.12, 5.89, 41.22], [2.7, 5.89, 39.28], [5.54, 5.89, 39.28], [1.28, 4.0, 39.28], [5.54, 4.0, 37.35], [2.7, 4.0, 37.35], [4.12, 5.89, 37.35], [2.71, 5.88, 35.41], [5.55, 5.9, 35.36], [1.29, 3.98, 35.32], [5.54, 3.96, 33.39], [2.78, 4.02, 33.4], [4.16, 5.86, 33.44], [2.67, 6.09, 31.36], [5.6, 6.15, 31.65], [1.38, 4.12, 31.54], [5.42, 7.78, 48.99], [2.82, 7.78, 48.98], [4.12, 9.67, 48.8], [2.69, 9.67, 47.0], [5.53, 9.67, 47.0], [1.28, 7.78, 47.09], [5.54, 7.78, 45.08], [2.7, 7.78, 45.08], [4.12, 9.67, 45.06], [2.7, 9.67, 43.16], [5.54, 9.67, 43.16], [1.28, 7.78, 43.16], [5.54, 7.78, 41.22], [2.7, 7.78, 41.22], [4.12, 9.67, 41.22], [2.7, 9.67, 39.28], [5.54, 9.67, 39.28], [1.28, 7.78, 39.28], [5.54, 7.78, 37.35], [2.7, 7.78, 37.35], [4.12, 9.67, 37.35], [2.68, 9.68, 35.42], [5.53, 9.68, 35.47], [1.28, 7.78, 35.47], [5.58, 7.95, 33.52], [2.77, 7.76, 33.56], [4.1, 9.7, 33.57], [2.77, 9.63, 31.65], [0.2, 9.6, 31.08], [1.36, 7.83, 31.82], [5.42, 0.23, 48.99], [2.82, 0.23, 48.98], [4.12, 2.12, 48.8], [2.69, 2.12, 47.0], [5.53, 2.12, 47.0], [1.28, 0.23, 47.09], [5.54, 0.23, 45.08], [2.7, 0.23, 45.08], [4.12, 2.12, 45.06], [2.7, 2.11, 43.16], [5.54, 2.11, 43.16], [1.28, 0.23, 43.16], [5.54, 0.23, 41.22], [2.7, 0.23, 41.22], [4.12, 2.11, 41.22], [2.7, 2.11, 39.28], [5.54, 2.11, 39.28], [1.28, 0.23, 39.28], [5.54, 0.23, 37.35], [2.7, 0.23, 37.35], [4.12, 2.11, 37.35], [2.69, 2.12, 35.38], [5.54, 2.09, 35.35], [1.28, 0.25, 35.43], [5.58, 0.09, 33.45], [2.72, 0.24, 33.49], [4.13, 2.11, 33.25], [2.59, 2.01, 31.33], [5.49, 1.75, 31.36], [1.34, 0.19, 31.68]], "largest_force_eV_per_A": 0.023}, "notes_on_the_results": {"known_limit": "Our DFT code often warns that a k-mesh, which is shifted off Γ, lacks the crystal's symmetry. For 107 bulk crystals with that warning, the HSE06 gaps were within 0.1 eV of VASP's. Its effect on the slabs is untested. ", "warnings": ["Cu₂ZnSnSe₄'s bare levels, and so the dipole, are those of its partly filled plane, and may be far from a real surface's. So may the line-up, where the crystals hardly bond.", "r²SCAN all but closes Cu₂ZnSnSe₄'s gap, so its edges are less sure."]}, "run_times": ["structure search with the learned potential PET-MAD and D3 (154 atoms): 290 s on 16 vCPUs (Intel Xeon).", "r²SCAN+rVV10 potentials and edges of a bulk crystal in our DFT code, 2 runs (3 to 8 atoms): 9 s each on 16 vCPUs (AMD EPYC).", "HSE06 band edges of a bulk crystal in our DFT code, 2 runs (3 to 8 atoms): 6 to 23 s each on 16 vCPUs (Intel Xeon).", "r²SCAN+rVV10 relaxation of a slab in our DFT code, 5 runs (64 to 154 atoms): 28 to 554 s each on 16 vCPUs (AMD EPYC, Intel Xeon).", "r²SCAN+rVV10 single point of a slab in our DFT code, 5 runs (64 to 154 atoms): 56 to 366 s each on 16 vCPUs (AMD EPYC, Intel Xeon)."]}